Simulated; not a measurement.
{"reaction": "Zn(C2H5)2 + CH3 → Zn(CH3CH)(C2H5) + CH4", "what": "Abstraction in the gas: CH3 takes H from C.", "about": "One reaction of two uncharged molecules in the gas. The first is a precursor for atomic layer or chemical vapour deposition, a fragment of one or the product of its earlier exchanges, and the other a co-reactant, etchant, by-product or radical that it may meet. Such reactions run where doses overlap, and are only analogues of those on a surface. The reaction was listed by rule, so the same pair may react faster in another way, and its molecules may never have been made. Each is taken as a monomer, though some, such as BH3 and many of Al's, dimerise. Formulas show which atoms are joined, and no multiple bonds.", "method": {"program": "PySCF 2.15.1, in Gaussian basis sets with density fitting. Elements beyond Kr have scalar-relativistic core potentials, and lighter ones no relativity.", "search": "The learned potential OrbMol-v2 searched each molecule's shapes, conformers and spins. It sought the path from random guesses with the bonds half made, and by drawing the free molecules together, and followed each saddle down on both sides. Isomers of one complex are taken to interconvert freely.", "structures": "The lowest few forms of each molecule and the lowest path's saddles were relaxed in ωB97X-D3(BJ), in def2-TZVP with def2-SVP on C and H. So were that path's intermediates, and the reactants' complex and the deepest one where the potential binds them by over 34 kJ/mol, in one whole spin. That functional also gave the harmonic vibrations (by finite differences), the dipoles, the Mayer bond orders and the Hirshfeld charges, whose free atoms are spherical, spin-restricted Hartree–Fock ones.", "energies": "Single points on those structures in def2-TZVPD, with no counterpoise correction. ωB97M-V is the main method, and each molecule has the spin that is lowest in it. Open shells are unrestricted, and so is a singlet saddle, pair's complex or molecule with a partly filled d shell, where ωB97X-D3(BJ) finds that lower. Those states were tested for stability only in that functional, from which the others start. The d⁰ molecules of Cr, Ru and Os were tested too, unless a doubt says otherwise, but are taken as open shells only where all four functionals prefer that by 8 kJ/mol or more, since exact exchange favours it. Other singlet molecules are restricted and untested. r²SCAN has no exact exchange, and usually puts barriers too low. Spin–orbit coupling is left out, but for the levels of free O, OH and halogen atoms, which are from separate first-order PBE0 runs in our DFT code.", "CCSD(T)": "On restricted Hartree–Fock orbitals with a frozen core, in def2-TZVPP, plus MP2's change on going to def2-QZVPP. It isn't extrapolated to a complete basis. Transition metals' outer s and p shells, and the d shells of Ga to Br and In to I, are correlated in these valence bases with no counterpoise correction, which overbinds their saddles and complexes (by up to 26 kJ/mol, or 39%, in a few tests in MP2).", "thermal_terms": "Ideal gases at 1 bar, of rigid rotors with unscaled harmonic vibrations, each in one conformer. The entropy of modes under about 100 cm⁻¹ is damped by Grimme's formula. All the methods share these terms.", "rates": "Transition-state theory from the free reactants over each saddle, with Eckart's tunnelling. That is in series with their meeting, as hard spheres 5 Å across, and with the products' parting, by detailed balance with such a meeting (or for a single product, with its falling apart at kT/h). They're forward rates, in the limit of high pressure, with any complex in a steady state. An error of 10 kJ/mol changes one eightfold at 300 °C. The shared entropies' error can be tenfold too, and isn't in the spread."}, "known_errors": ["Against measurements on small molecules, ωB97M-V missed three of our five marks. Its reaction enthalpies are off by 7 kJ/mol on average (8%) in 27 cases with no transition metal, which passed, and by 20 (24%) in 14 with one, which missed. Its 16 rates of abstraction are off threefold on average, which passed. Its 12 other rates are off twentyfold, and their changes between like cases by 106%, which missed. The worst are its only two of transition metals: Ti(NMe2)4 with NH3 is ten million times too slow, for no known reason, and Fe(CO)4 with H2, which changes spin, 20,000 times too fast. Its 20 activation energies are off by 7 kJ/mol (42%), which missed. In that order CCSD(T), which lacks that Ti case, is off by 6%, 16%, elevenfold, eightfold and 21%. Four more cases have no calculated rate. Nearly all the rates are of silanes and germanes, and none is of Mo, W, Ru, Rh or Ir, nor of an exchange between centres, a silylation, an addition to an oxo or a transfer of O.", "In 47 random cases with a rate, most of them small, a separate search from other random starts gave one over ten times higher in 1 (2%), by 300,000 times, and over ten times lower in 2.", "DFT refines only the potential's lowest saddle for a stage, unless that fails. "], "molecules": {"Zn(C2H5)2": {"spin": "singlet", "reacting_bonds": ["C–H 1.11 Å, order 0.94"], "charges_e": ["Zn +0.48", "C -0.26"], "dipole_D": 0.13, "symmetry_number": 2}, "CH3": {"spin": "doublet", "dipole_D": 0.0, "symmetry_number": 6}, "Zn(CH3CH)(C2H5)": {"spin": "doublet", "charges_e": ["Zn +0.45"], "dipole_D": 0.43, "symmetry_number": 1}, "CH4": {"spin": "singlet", "reacting_bonds": ["C–H 1.10 Å, order 1.00"], "dipole_D": 0.0, "symmetry_number": 12}}, "reaction_enthalpy_at_298_K_kJ_mol": {"ωB97M-V": -42.5, "PW6B95-D3(BJ)": -45.8, "PBE0-D3(BJ)": -42.9, "r²SCAN-D4": -43.6, "CCSD(T)": -37.3, "range": "8.5 kJ/mol, 20% of their mean size", "signs": "agree"}, "of_which_zero_point_kJ_mol": 4.9, "reaction_entropy_at_298_K_J_mol_K": 7.8, "ωB97M-V_reaction_free_energy_at_1_bar_kJ_mol": {"100 °C": -45.3, "200 °C": -45.8, "300 °C": -46.1, "400 °C": -46.3}, "paths": [{"whole_spin": "doublet", "tries": 224, "path": "The lowest found. A lower one may exist.", "stages": [{"saddle_between": "the reactants' complex and the products' complex, by descents on the potential, whose saddle is like this one", "imaginary_mode_cm-1": "1620i", "enthalpy_over_the_free_reactants_at_298_K_kJ_mol": {"ωB97M-V": 41.8, "PW6B95-D3(BJ)": 31.3, "PBE0-D3(BJ)": 25.9, "r²SCAN-D4": 25.4, "CCSD(T)": 42.1, "range": "16.7 kJ/mol, 50% of their mean size", "signs": "agree"}, "of_which_zero_point_kJ_mol": -3.1, "entropy_at_298_K_J_mol_K": -126.5, "parting": ["C–H 1.29 Å, order 0.56"], "forming": ["C–H 1.43 Å, order 0.47"], "charge_on_the_first_reactants_atoms_e": 0.03, "spin_on_them": 0.47, "structure_Å": "Zn 0.00 0.00 0.00; C -1.93 -0.06 0.27; H -2.22 0.77 0.95; H -2.43 0.17 -0.69; C -2.47 -1.39 0.83; H -2.24 -2.24 0.16; H -2.02 -1.63 1.81; H -3.56 -1.38 0.97; C 1.91 0.06 -0.33; H 2.37 1.03 -0.04; H 2.01 0.13 -1.61; C 2.79 -1.11 0.09; H 3.83 -1.01 -0.29; H 2.86 -1.20 1.18; H 2.41 -2.07 -0.29; C 2.31 0.15 -3.00; H 1.90 -0.80 -3.38; H 3.40 0.21 -3.06; H 1.80 1.04 -3.39"}], "lowest_complexes_found": [{"what": "the reactants' complex", "enthalpy_over_the_free_reactants_at_298_K_kJ_mol": {"ωB97M-V": -12.0, "PW6B95-D3(BJ)": -14.7, "PBE0-D3(BJ)": -14.4, "r²SCAN-D4": -18.2, "range": "6.2 kJ/mol, 42% of their mean size", "signs": "agree"}, "entropy_at_298_K_J_mol_K": -127.8, "parting": ["C–H 1.11 Å, order 0.94"], "forming": ["C–H 3.42 Å, order 0.00"], "other_bonds_between_the_two": ["Zn–C 2.55 Å, order 0.25"], "charge_on_the_first_reactants_atoms_e": -0.07, "spin_on_them": 0.17}]}], "rates": {"°C": [100, 200, 300, 400], "log10_rate_constant_cm3_per_molecule_and_s": {"ωB97M-V": [-18.1, -17.1, -16.4, -15.8], "PW6B95-D3(BJ)": [-16.7, -16.0, -15.4, -15.0], "PBE0-D3(BJ)": [-16.0, -15.4, -14.9, -14.6], "r²SCAN-D4": [-15.9, -15.3, -14.9, -14.5], "CCSD(T)": [-18.2, -17.1, -16.4, -15.8], "range": [2.3, 1.8, 1.5, 1.3]}, "ωB97M-V_log10_chance_per_collision": [-8.9, -7.9, -7.2, -6.7], "ωB97M-V_limited_at_300_°C_by": "a saddle", "ωB97M-V_tunnelling_factor_at_the_highest_saddle": [7.0, 3.1, 2.1, 1.7]}, "run_times": ["search over shapes, conformers and spins, with the learned potential OrbMol-v2, 4 runs (4 to 15 atoms): 9 to 31 s each on 4 vCPUs (AMD EPYC, Intel Xeon).", "ωB97X-D3(BJ) relaxations and vibrations, and single points in four functionals, in PySCF (15 atoms): 303 s on 8 vCPUs (AMD EPYC).", "ωB97X-D3(BJ) relaxations and vibrations, and single points in four functionals, in PySCF, 3 runs (4 to 14 atoms): 15 to 887 s each on 4 vCPUs (AMD EPYC, Intel Xeon).", "search for a reaction's path, with the learned potential OrbMol-v2, 2 runs (19 atoms): 316 to 409 s each on 16 vCPUs (AMD EPYC, Intel Xeon).", "ωB97X-D3(BJ) saddle search and vibrations, and single points in four functionals, in PySCF (19 atoms): 716 s on 8 vCPUs (AMD EPYC).", "ωB97X-D3(BJ) relaxation of a complex, its vibrations, and single points in four functionals, in PySCF (19 atoms): 686 s on 8 vCPUs (AMD EPYC).", "CCSD(T) in a triple-zeta basis, and MP2 in that and a quadruple-zeta one, in PySCF, 2 runs (14 to 19 atoms): 5,420 to 14,041 s each on 32 vCPUs (AMD EPYC).", "CCSD(T) in a triple-zeta basis, and MP2 in that and a quadruple-zeta one, in PySCF (15 atoms): 1,568 s on 16 vCPUs (AMD EPYC).", "CCSD(T) in a triple-zeta basis, and MP2 in that and a quadruple-zeta one, in PySCF, 2 runs (4 to 5 atoms): 7 to 11 s each on 4 vCPUs (AMD EPYC)."]}